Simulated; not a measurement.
{"material": "Pm-3m LaAlO₃(110) on F-43m BAs(110)", "family": "junctions of semiconductors and insulators", "design": {"substrate": "BAs", "film": "LaAlO3 Pm-3m", "fit": 1}, "method": "One abrupt interface between two stoichiometric slabs in vacuum, at 0 K, with the film strained to the substrate. Indices are on the axes of each space group's standard setting. Each crystal was relaxed beforehand in r²SCAN+rVV10 in VASP. The learned potential PET-MAD ranked its faces and endings, and with D3 chose the arrangement, and but for magnetic metals and some other magnets set the film's thinning and inner displacements and each slab's far face, which DFT holds as they are. r²SCAN+rVV10 in our DFT code (PAW, 480 eV, dipole correction) relaxed up to 6 Å on each side of the interface, and the same atoms of each slab alone, for up to three pairs of endings. The values are those of the pair with the highest work of separation less the cost of its two cuts, which is the potential's less what the bare slabs gain in DFT. Band edges are those of the unstrained bulk crystals in HSE06, plus any spin–orbit shift from r²SCAN in VASP, lined up by the atoms' potentials in each slab's middle, and followed to the interface along any field there.", "check_against_measurements": {"summary": "The valence offsets were compared with published measurements on 103 pairs, whatever face was measured, and the conduction offsets on 40, many of them derived from measured gaps. They were 0.91 and 0.93 eV off (root mean square). Half of the valence offsets were within 0.38 eV, but 19 missed by over 1 eV, and the worst by 3.9 eV. Sorted afterwards, those with a face that is said to be made neutral by a partly filled plane, or with a warning of a field, did no better than predicting no change, and those with a gap of over 6 eV were about 1.2 eV off. The work and the dipole are unchecked. About a fifth of the library was added after this comparison: most of its magnets, ordered alloys and semimetals, every crystal of over 24 atoms, and those with Pr, Nd or a noble gas.", "properties": {"valence offset": {"bar": "missed, with a mean error in a change of 0.92 eV, against a bar of 0.35 and 1.76 for predicting no change", "least_change_taken_as_resolved": "0.95 eV"}, "conduction offset": {"bar": "missed, with a mean error in a change of 0.70 eV, against a bar of 0.35 and 1.42 for predicting no change", "least_change_taken_as_resolved": "0.95 eV"}}}, "known_limit": "Our DFT code often warns that a k-mesh, which is shifted off Γ, lacks the crystal's symmetry. For 107 bulk crystals with that warning, the HSE06 gaps were within 0.1 eV of VASP's. Its effect on the slabs is untested.", "warnings": ["Nothing tests how far the two crystals would react in time, or whether this interface could be grown. Other faces, endings or oxygen contents can give very different values."], "caution": "Some of these results are doubtful; see the notes after them.", "substrate": {"formula": "BAs", "space_group": "F-43m", "lattice_lengths_A": [4.78, 4.78, 4.78], "face": "(110)", "cells_in_the_ending": 1, "outer_planes_before_relaxing": "BAs, BAs at 1.7 Å", "on_the_relaxed_bare_face": "each element's outermost atom lies at a depth of 0.0 Å for As and 0.5 Å for B", "hse06_gap_eV": 1.75, "r2scan_rvv10_gap_without_spin_orbit_coupling_eV": 1.34, "spin_orbit_coupling_included": true, "bare_ionisation_energy_eV": 5.45, "bare_electron_affinity_eV": 3.69}, "film": {"formula": "LaAlO3", "space_group": "Pm-3m", "lattice_lengths_A": [3.775, 3.775, 3.775], "face": "(110)", "cells_in_the_ending": 1, "outer_planes_before_relaxing": "O, LaAlO at 1.3 Å, O₂ at 2.7 Å (the cut goes through a plane of O₂, and leaves it partly filled, with O)", "on_the_relaxed_bare_face": "each element's outermost atom lies at a depth of 0.0 Å for O, 0.9 Å for La and 1.1 Å for Al", "note": "The lattice lengths are the unstrained crystal's, and the bare levels the strained film's.", "hse06_gap_eV": 4.87, "r2scan_rvv10_gap_without_spin_orbit_coupling_eV": 4.0, "spin_orbit_coupling_included": true, "bare_ionisation_energy_eV": 7.25, "bare_electron_affinity_eV": 2.38}, "fit": "3 cells of LaAlO₃(110) on 4 of BAs(110), with [1-11] along [1-10], in 64.6 Å² and 217 atoms; the film is strained by +3.4% and +3.4% in the plane and −1.4% along its normal", "values": {"valence_offset_eV": -3.61, "conduction_offset_eV": -0.49, "work_of_separation_J_per_m2": 1.37, "shortest_distance_across_A": 1.43, "interface_dipole_eV": -1.8, "alignment": "staggered (type II), with the lower conduction edge in LaAlO₃ and the higher valence edge in BAs"}, "standard_errors": {}, "definitions": {"valence_offset_eV": "The film's valence edge less the substrate's.", "conduction_offset_eV": "The film's conduction edge less the substrate's.", "work_of_separation_J_per_m2": "The energy to part the interface into two relaxed slabs, with the film still strained.", "shortest_distance_across_A": "The shortest distance between an atom of the substrate and one of the film.", "interface_dipole_eV": "How far joining raises the film's levels against the substrate's, from where a common vacuum level puts them."}, "search": ["the learned potential PET-MAD, with D3's dispersion, relaxed 32 placings, and has a work of separation of 1.61 J/m² for this one", "BAs ends, before relaxing and in one cell of its face, in BAs, BAs at 1.7 Å", "LaAlO₃ ends, before relaxing and in one cell of its face, in O, LaAlO at 1.3 Å, O₂ at 2.7 Å (the cut goes through a plane of O₂, and leaves it partly filled, with O)"], "other_endings": [], "bonding": "shortest distance across 1.43 Å (O–B, the film's atom first); contacts within 1.17 times their covalent radii and 0.7 Å of both atoms' shortest: O–B 3.1 per nm² at 1.43–1.46 Å, O–As 1.5 per nm² at 1.81 Å, La–As 3.1 per nm² at 2.98–3.09 Å, La–B 4.6 per nm² at 3.02–3.33 Å", "structure": {"cell_A": [[6.761, 0.0, 0.0], [0.0, 9.561, 0.0], [0.0, 0.0, 56.0]], "symbols": "B As B As B As B As B As B As B As B As B As B As B As B As B As B As B As B As B As B As B As B As B As B As B As B As B As B As B As B As B As B As B As B As B As B As B As B As B As B As B As B As B As B As B As B As B As B As B As B As B As B As B As B As B As B As B As B As O La Al O O O La Al O O O La Al O O O La Al O O O La Al O O O La Al O O O La Al O O O La Al O O O La Al O O O La Al O O O La Al O O O La Al O O O La Al O O O La Al O O O La Al O O O La Al O O O La Al O O O La Al O O O La Al O O O La Al O O O La Al O O", "substrate_atoms": 112, "positions_from_the_learned_potential_A": [[1.69, 2.12, 7.81], [6.76, 1.12, 7.28], [6.76, 4.78, 9.11], [1.69, 3.61, 9.12], [1.69, 2.38, 10.82], [0.0, 1.19, 10.81], [0.0, 0.0, 12.5], [1.69, 3.59, 12.5], [1.69, 2.39, 14.19], [0.0, 1.2, 14.19], [0.0, 0.0, 15.88], [1.69, 3.59, 15.88], [1.69, 2.39, 17.57], [0.0, 1.2, 17.57], [0.0, 4.78, 19.26], [1.69, 3.59, 19.26], [1.69, 2.39, 20.95], [0.0, 1.2, 20.95], [0.0, 0.0, 22.64], [1.69, 3.59, 22.64], [1.69, 2.39, 24.33], [0.0, 1.2, 24.33], [6.75, 0.01, 26.05], [1.69, 3.58, 26.0], [1.67, 2.39, 27.67], [6.75, 1.21, 27.77], [0.07, 9.49, 29.44], [1.68, 3.47, 29.39], [1.69, 6.9, 7.81], [6.76, 5.9, 7.28], [6.76, 9.56, 9.11], [1.69, 8.39, 9.12], [1.69, 7.16, 10.82], [0.0, 5.97, 10.81], [0.0, 4.78, 12.5], [1.69, 8.37, 12.5], [1.69, 7.17, 14.19], [0.0, 5.98, 14.19], [0.0, 4.78, 15.88], [1.69, 8.37, 15.88], [1.69, 7.17, 17.57], [0.0, 5.98, 17.57], [0.0, 9.56, 19.26], [1.69, 8.37, 19.26], [1.69, 7.17, 20.95], [0.0, 5.98, 20.95], [0.0, 4.78, 22.64], [1.69, 8.37, 22.64], [1.69, 7.17, 24.33], [0.0, 5.98, 24.33], [0.0, 4.78, 26.02], [1.68, 8.37, 25.99], [1.7, 7.12, 27.59], [0.02, 5.95, 27.76], [0.07, 4.77, 29.47], [1.72, 8.29, 29.2], [5.07, 2.12, 7.81], [3.38, 1.12, 7.28], [3.38, 4.78, 9.11], [5.07, 3.61, 9.12], [5.07, 2.38, 10.82], [3.38, 1.19, 10.81], [3.38, 0.0, 12.5], [5.07, 3.59, 12.5], [5.07, 2.39, 14.19], [3.38, 1.2, 14.19], [3.38, 0.0, 15.88], [5.07, 3.59, 15.88], [5.07, 2.39, 17.57], [3.38, 1.2, 17.57], [3.38, 4.78, 19.26], [5.07, 3.59, 19.26], [5.07, 2.39, 20.95], [3.38, 1.2, 20.95], [3.38, 0.0, 22.64], [5.07, 3.59, 22.64], [5.07, 2.39, 24.33], [3.38, 1.2, 24.33], [3.39, 9.55, 26.0], [5.08, 3.59, 26.0], [5.07, 2.42, 27.71], [3.39, 1.25, 27.69], [3.4, 9.31, 28.99], [5.05, 3.79, 29.28], [5.07, 6.9, 7.81], [3.38, 5.9, 7.28], [3.38, 9.56, 9.11], [5.07, 8.39, 9.12], [5.07, 7.16, 10.82], [3.38, 5.97, 10.81], [3.38, 4.78, 12.5], [5.07, 8.37, 12.5], [5.07, 7.17, 14.19], [3.38, 5.98, 14.19], [3.38, 4.78, 15.88], [5.07, 8.37, 15.88], [5.07, 7.17, 17.57], [3.38, 5.98, 17.57], [3.38, 9.56, 19.26], [5.07, 8.37, 19.26], [5.07, 7.17, 20.95], [3.38, 5.98, 20.95], [3.38, 4.78, 22.64], [5.07, 8.37, 22.64], [5.07, 7.17, 24.33], [3.38, 5.98, 24.33], [3.38, 4.76, 26.0], [5.08, 8.36, 26.04], [5.08, 7.13, 27.73], [3.37, 5.97, 27.65], [3.2, 4.91, 29.44], [5.07, 8.3, 29.49], [2.96, 6.51, 48.72], [2.62, 8.65, 47.79], [1.76, 5.66, 47.62], [0.49, 7.16, 47.68], [0.41, 4.71, 46.67], [2.65, 6.29, 46.18], [0.46, 7.13, 45.1], [3.89, 7.17, 45.11], [2.81, 8.79, 45.12], [2.87, 6.45, 43.67], [0.6, 4.84, 43.89], [5.02, 5.58, 42.47], [1.64, 5.58, 42.47], [0.51, 7.17, 42.47], [0.51, 4.78, 41.16], [2.77, 6.37, 41.16], [0.51, 7.17, 39.84], [6.15, 3.98, 39.84], [5.02, 5.58, 39.84], [2.77, 6.37, 38.53], [0.51, 4.78, 38.53], [5.02, 5.58, 37.21], [1.64, 5.58, 37.21], [0.51, 7.17, 37.21], [0.54, 4.83, 35.81], [2.78, 6.36, 35.87], [0.53, 7.15, 34.56], [6.12, 3.98, 34.59], [5.0, 5.56, 34.55], [2.71, 6.37, 33.21], [0.37, 4.77, 33.06], [5.19, 5.72, 31.84], [1.75, 5.44, 31.92], [0.46, 7.25, 32.02], [3.03, 5.75, 30.59], [5.22, 3.32, 48.72], [4.87, 5.46, 47.79], [4.01, 2.47, 47.62], [2.75, 3.97, 47.68], [2.67, 1.52, 46.67], [4.9, 3.1, 46.18], [2.72, 3.95, 45.1], [6.14, 3.98, 45.11], [5.06, 5.6, 45.12], [5.12, 3.26, 43.67], [2.85, 1.65, 43.89], [0.51, 2.39, 42.47], [3.89, 2.39, 42.47], [2.77, 3.98, 42.47], [2.77, 1.59, 41.16], [5.02, 3.19, 41.16], [2.77, 3.98, 39.84], [1.64, 0.8, 39.84], [0.51, 2.39, 39.84], [5.02, 3.19, 38.53], [2.77, 1.59, 38.53], [0.51, 2.39, 37.21], [3.89, 2.39, 37.21], [2.77, 3.98, 37.21], [2.83, 1.62, 35.8], [5.06, 3.22, 35.96], [2.78, 4.02, 34.65], [1.61, 0.79, 34.58], [0.54, 2.43, 34.6], [4.97, 3.05, 33.42], [2.56, 1.4, 33.03], [0.43, 2.4, 32.01], [3.88, 2.36, 32.15], [2.65, 3.8, 32.26], [5.0, 2.94, 30.86], [0.71, 0.14, 48.72], [0.36, 2.28, 47.79], [6.26, 8.84, 47.62], [5.0, 0.78, 47.68], [4.92, 7.9, 46.67], [0.39, 9.48, 46.18], [4.97, 0.76, 45.1], [1.64, 0.79, 45.11], [0.55, 2.42, 45.12], [0.62, 0.07, 43.67], [5.1, 8.02, 43.89], [2.77, 8.76, 42.47], [6.15, 8.76, 42.47], [5.02, 0.8, 42.47], [5.02, 7.97, 41.16], [0.51, 9.56, 41.16], [5.02, 0.8, 39.84], [3.89, 7.17, 39.84], [2.77, 8.76, 39.84], [0.51, 9.56, 38.53], [5.02, 7.97, 38.53], [2.77, 8.76, 37.21], [6.15, 8.76, 37.21], [5.02, 0.8, 37.21], [5.06, 7.98, 35.81], [0.54, 0.04, 35.94], [5.04, 0.79, 34.66], [3.89, 7.13, 34.54], [2.75, 8.73, 34.58], [0.39, 9.54, 33.38], [4.91, 7.83, 33.08], [2.71, 8.71, 32.03], [6.12, 8.86, 32.04], [4.8, 0.66, 32.16], [0.31, 0.34, 30.8]], "relaxed_positions_A": [[1.69, 2.12, 7.81], [6.76, 1.12, 7.28], [6.76, 4.78, 9.11], [1.69, 3.61, 9.12], [1.69, 2.38, 10.82], [0.0, 1.19, 10.81], [0.0, 0.0, 12.5], [1.69, 3.59, 12.5], [1.69, 2.39, 14.19], [0.0, 1.2, 14.19], [0.0, 0.0, 15.88], [1.69, 3.59, 15.88], [1.69, 2.39, 17.57], [0.0, 1.2, 17.57], [0.0, 4.78, 19.26], [1.69, 3.59, 19.26], [1.69, 2.39, 20.95], [0.0, 1.2, 20.95], [0.0, 0.0, 22.64], [1.69, 3.59, 22.64], [1.69, 2.39, 24.33], [0.0, 1.2, 24.33], [6.74, 0.02, 26.05], [1.69, 3.59, 26.0], [1.68, 2.4, 27.66], [6.75, 1.22, 27.78], [0.07, 9.49, 29.44], [1.73, 3.42, 29.4], [1.69, 6.9, 7.81], [6.76, 5.9, 7.28], [6.76, 9.56, 9.11], [1.69, 8.39, 9.12], [1.69, 7.16, 10.82], [0.0, 5.97, 10.81], [0.0, 4.78, 12.5], [1.69, 8.37, 12.5], [1.69, 7.17, 14.19], [0.0, 5.98, 14.19], [0.0, 4.78, 15.88], [1.69, 8.37, 15.88], [1.69, 7.17, 17.57], [0.0, 5.98, 17.57], [0.0, 9.56, 19.26], [1.69, 8.37, 19.26], [1.69, 7.17, 20.95], [0.0, 5.98, 20.95], [0.0, 4.78, 22.64], [1.69, 8.37, 22.64], [1.69, 7.17, 24.33], [0.0, 5.98, 24.33], [0.01, 4.79, 26.04], [1.67, 8.38, 26.0], [1.7, 7.11, 27.6], [0.03, 5.92, 27.81], [0.12, 4.75, 29.63], [1.72, 8.28, 29.25], [5.07, 2.12, 7.81], [3.38, 1.12, 7.28], [3.38, 4.78, 9.11], [5.07, 3.61, 9.12], [5.07, 2.38, 10.82], [3.38, 1.19, 10.81], [3.38, 0.0, 12.5], [5.07, 3.59, 12.5], [5.07, 2.39, 14.19], [3.38, 1.2, 14.19], [3.38, 0.0, 15.88], [5.07, 3.59, 15.88], [5.07, 2.39, 17.57], [3.38, 1.2, 17.57], [3.38, 4.78, 19.26], [5.07, 3.59, 19.26], [5.07, 2.39, 20.95], [3.38, 1.2, 20.95], [3.38, 0.0, 22.64], [5.07, 3.59, 22.64], [5.07, 2.39, 24.33], [3.38, 1.2, 24.33], [3.39, 9.53, 26.0], [5.08, 3.6, 26.0], [5.08, 2.45, 27.71], [3.39, 1.27, 27.67], [3.39, 9.32, 28.94], [5.06, 3.81, 29.32], [5.07, 6.9, 7.81], [3.38, 5.9, 7.28], [3.38, 9.56, 9.11], [5.07, 8.39, 9.12], [5.07, 7.16, 10.82], [3.38, 5.97, 10.81], [3.38, 4.78, 12.5], [5.07, 8.37, 12.5], [5.07, 7.17, 14.19], [3.38, 5.98, 14.19], [3.38, 4.78, 15.88], [5.07, 8.37, 15.88], [5.07, 7.17, 17.57], [3.38, 5.98, 17.57], [3.38, 9.56, 19.26], [5.07, 8.37, 19.26], [5.07, 7.17, 20.95], [3.38, 5.98, 20.95], [3.38, 4.78, 22.64], [5.07, 8.37, 22.64], [5.07, 7.17, 24.33], [3.38, 5.98, 24.33], [3.38, 4.76, 26.0], [5.09, 8.35, 26.04], [5.08, 7.11, 27.72], [3.37, 5.96, 27.66], [3.19, 4.93, 29.47], [5.07, 8.31, 29.46], [2.87, 6.51, 48.74], [2.53, 8.65, 47.81], [1.67, 5.65, 47.64], [0.41, 7.15, 47.7], [0.32, 4.71, 46.68], [2.56, 6.29, 46.2], [0.38, 7.13, 45.11], [3.8, 7.16, 45.13], [2.72, 8.79, 45.14], [2.78, 6.44, 43.69], [0.51, 4.83, 43.91], [4.93, 5.57, 42.49], [1.55, 5.57, 42.49], [0.43, 7.17, 42.49], [0.43, 4.78, 41.17], [2.68, 6.37, 41.17], [0.43, 7.17, 39.86], [6.06, 3.98, 39.86], [4.93, 5.57, 39.86], [2.68, 6.37, 38.54], [0.43, 4.78, 38.54], [4.93, 5.57, 37.23], [1.55, 5.57, 37.23], [0.43, 7.17, 37.23], [0.45, 4.83, 35.86], [2.7, 6.37, 35.91], [0.42, 7.13, 34.56], [6.03, 3.98, 34.61], [4.9, 5.56, 34.61], [2.63, 6.37, 33.23], [0.29, 4.79, 33.16], [5.07, 5.66, 31.86], [1.6, 5.52, 31.89], [0.44, 7.24, 32.05], [2.97, 5.77, 30.61], [5.13, 3.32, 48.74], [4.78, 5.46, 47.81], [3.92, 2.47, 47.64], [2.66, 3.97, 47.7], [2.58, 1.52, 46.68], [4.81, 3.1, 46.2], [2.63, 3.94, 45.11], [6.06, 3.98, 45.13], [4.97, 5.6, 45.14], [5.04, 3.26, 43.69], [2.76, 1.65, 43.91], [0.43, 2.39, 42.49], [3.81, 2.39, 42.49], [2.68, 3.98, 42.49], [2.68, 1.59, 41.17], [4.93, 3.18, 41.17], [2.68, 3.98, 39.86], [1.55, 0.79, 39.86], [0.43, 2.39, 39.86], [4.93, 3.18, 38.54], [2.68, 1.59, 38.54], [0.43, 2.39, 37.23], [3.81, 2.39, 37.23], [2.68, 3.98, 37.23], [2.75, 1.62, 35.82], [5.0, 3.22, 36.0], [2.67, 4.03, 34.62], [1.53, 0.79, 34.59], [0.47, 2.43, 34.62], [4.86, 3.07, 33.45], [2.49, 1.41, 33.06], [0.38, 2.43, 32.0], [3.8, 2.37, 32.16], [2.55, 3.82, 32.26], [4.95, 2.92, 30.89], [0.62, 0.13, 48.74], [0.28, 2.27, 47.81], [6.18, 8.84, 47.64], [4.91, 0.78, 47.7], [4.83, 7.89, 46.68], [0.31, 9.47, 46.2], [4.88, 0.76, 45.11], [1.55, 0.79, 45.13], [0.46, 2.41, 45.14], [0.53, 0.07, 43.69], [5.02, 8.02, 43.91], [2.68, 8.76, 42.49], [6.06, 8.76, 42.49], [4.93, 0.79, 42.49], [4.93, 7.96, 41.17], [0.43, 9.56, 41.17], [4.93, 0.79, 39.86], [3.81, 7.17, 39.86], [2.68, 8.76, 39.86], [0.43, 9.56, 38.54], [4.93, 7.96, 38.54], [2.68, 8.76, 37.23], [6.06, 8.76, 37.23], [4.93, 0.79, 37.23], [4.98, 7.98, 35.84], [0.47, 0.05, 35.98], [4.94, 0.78, 34.65], [3.8, 7.13, 34.57], [2.68, 8.74, 34.61], [0.3, 9.53, 33.42], [4.87, 7.81, 33.11], [2.66, 8.7, 32.05], [6.07, 8.85, 32.05], [4.72, 0.65, 32.19], [0.27, 0.34, 30.82]], "largest_force_eV_per_A": 0.038}, "notes_on_the_results": {"warnings": ["In the slab of LaAlO₃, the elements' potentials have shifted from the bulk's by amounts that differ by 0.26 eV, and their mean places its edges.", "LaAlO₃'s bare levels, and so the dipole, are those of its partly filled plane, and may be far from a real surface's. So may the line-up, where the crystals hardly bond."]}, "run_times": ["structure search with the learned potential PET-MAD and D3 (217 atoms): 530 s on 16 vCPUs (AMD EPYC).", "r²SCAN+rVV10 potentials and edges of a bulk crystal in our DFT code, 2 runs (2 to 5 atoms): 4 s each on 16 vCPUs (AMD EPYC).", "HSE06 band edges of a bulk crystal in our DFT code, 2 runs (2 to 5 atoms): 5 to 8 s each on 16 vCPUs (AMD EPYC, Intel Xeon).", "r²SCAN+rVV10 relaxation of a slab in our DFT code, 3 runs (105 to 217 atoms): 147 to 2,067 s each on 16 vCPUs (Intel Xeon).", "r²SCAN+rVV10 single point of a slab in our DFT code, 3 runs (105 to 217 atoms): 40 to 257 s each on 16 vCPUs (AMD EPYC, Intel Xeon)."]}